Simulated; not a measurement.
{"material": "amorphous C₆₃H₂₆B₁₁ at 1.626 g/cm³", "nominal_atomic_percent": {"B": 11.0, "C": 63.0, "H": 26.0}, "how_its_cells_were_made": "Learned potentials (NEPs) cooled 6 melts of about 119 atoms (starting temperature 4000 K) at 8.8 K/ps, at the stated density. Of several coolings of each, the amorphous one of lowest energy was annealed by the learned potential PET-MAD. The amorphous ones were 1 from NEP89. VASP, in r²SCAN+rVV10 without spin, then relaxed each glass's atoms at 0 K. Springs hindered gas molecules from forming while it was hot. The density is an input. So fast a quench leaves far more dangling bonds than a real film has, and the composition may really crystallise or unmix.", "remarks": ["Some of these results are doubtful; see the notes after them."], "no_result": "Its thermal conductivity was to be calculated by the theory of Allen and Feldman, in r²SCAN+rVV10 by our DFT code. Our mean needs 3 amorphous cells with a value, and it had 1.", "notes_on_the_results": {"remarks": ["5 of the 6 melts ended with crystallites or stacked layers, and are left out.", "The cells together hold free molecules, which a real film might lose: 1 C2H6."]}, "run_times": ["r²SCAN+rVV10 relaxation, perturbation theory and Allen–Feldman sums in our DFT code (119 atoms): 507 s on 16 vCPUs (AMD EPYC)."]}